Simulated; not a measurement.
{"series": "Adsorption of aromatic rings on a free monolayer of MoS₂", "what_changes": "the ring", "about": "These values are gathered from the members' own records, and the series may have further members that aren't given here. A pair of members is compared in the methods that have both. The methods disagree on it if two put it in opposite orders, each by more than any stated margin, and it's otherwise too close to tell if one is within that margin. Signs are counted likewise. A percentage is null where the mean size is within the margin. Agreement between methods doesn't show that they're right.", "quantities": [{"quantity": "adsorption energy, in eV", "methods_and_checks": ["Plane-wave PAW DFT, with one adsorbate in a periodic slab's cell. A learned potential proposed the poses, r²SCAN+rVV10 relaxed the best, and the other functionals took its lowest structure, which they relaxed again on metals and left as it was elsewhere, so another form may be lower in them. Each value is for the lowest structure found in which the adsorbate stays whole, counted from the clean slab and the free adsorbate, and is negative for binding. A member that reacted in every start, or in effect in its lowest structure, is missing. Reactions weren't searched for and no barrier was calculated, so a member with no remark on a lower product may be only metastable too. Members can also differ in their cell, as each one's coverage shows, and unlike surfaces in their slab's thickness and in how fully they're ended."], "members": [{"member": "C6H6", "note": "0.7 per nm²; no bond to the surface; its class is unchecked against measurements", "r²SCAN+rVV10": -0.5, "rev-vdW-DF2": -0.48, "RPBE-D3": -0.54, "HSE06-D3": -0.7, "ωB97M-V": -0.61}, {"member": "pyridine", "note": "0.7 per nm²; no bond to the surface; its class is unchecked against measurements", "r²SCAN+rVV10": -0.47, "rev-vdW-DF2": -0.45, "RPBE-D3": -0.5, "HSE06-D3": -0.65, "ωB97M-V": -0.58}, {"member": "pyrrole", "note": "0.7 per nm²; no bond to the surface; its class is unchecked against measurements", "r²SCAN+rVV10": -0.49, "rev-vdW-DF2": -0.46, "RPBE-D3": -0.49, "HSE06-D3": -0.62, "ωB97M-V": -0.55}, {"member": "thiophene", "note": "0.7 per nm²; no bond to the surface; its class is unchecked against measurements", "r²SCAN+rVV10": -0.46, "rev-vdW-DF2": -0.45, "RPBE-D3": -0.49, "HSE06-D3": -0.66, "ωB97M-V": -0.56}, {"member": "benzotriazole", "note": "0.7 per nm²; no bond to the surface; its class is unchecked against measurements", "r²SCAN+rVV10": -0.63, "rev-vdW-DF2": -0.6, "RPBE-D3": -0.65, "HSE06-D3": -0.85, "ωB97M-V": -0.78}], "agreement": {"margin": 0.05, "all methods": {"on_each_member's_sign": {"agree": 5, "disagree": 0}, "on_each_pair's_order": {"agree": 4, "disagree": 0, "too_close_to_tell": 6}}, "rev-vdW-DF2 against r²SCAN+rVV10": {"on_each_member's_sign": {"agree": 5, "disagree": 0}, "on_each_pair's_order": {"agree": 4, "disagree": 0, "too_close_to_tell": 6}, "mean_difference": 0.022, "mean_absolute_difference_as_percent_of_the_mean_size": 4.3, "mean_absolute_difference_in_changes_between_members_as_percent_of_their_mean_size": 13.5}, "RPBE-D3 against r²SCAN+rVV10": {"on_each_member's_sign": {"agree": 5, "disagree": 0}, "on_each_pair's_order": {"agree": 4, "disagree": 0, "too_close_to_tell": 6}, "mean_difference": -0.024, "mean_absolute_difference_as_percent_of_the_mean_size": 4.7, "mean_absolute_difference_in_changes_between_members_as_percent_of_their_mean_size": 24.3}, "HSE06-D3 against r²SCAN+rVV10": {"on_each_member's_sign": {"agree": 5, "disagree": 0}, "on_each_pair's_order": {"agree": 4, "disagree": 0, "too_close_to_tell": 6}, "mean_difference": -0.186, "mean_absolute_difference_as_percent_of_the_mean_size": 36.5, "mean_absolute_difference_in_changes_between_members_as_percent_of_their_mean_size": 54.1}, "ωB97M-V against r²SCAN+rVV10": {"on_each_member's_sign": {"agree": 5, "disagree": 0}, "on_each_pair's_order": {"agree": 4, "disagree": 0, "too_close_to_tell": 6}, "mean_difference": -0.106, "mean_absolute_difference_as_percent_of_the_mean_size": 20.8, "mean_absolute_difference_in_changes_between_members_as_percent_of_their_mean_size": 51.4}}}]}